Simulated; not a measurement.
{"formula": "La3YBi5", "space_group": "P6_3/mcm", "property": "plasma frequency and Fermi velocity", "method": {"name": "r²SCAN+rVV10", "program": "The DFT code and BoltzTraP2 26.3.1", "known_error": "In our tests on 28 metals, its plasma frequencies missed the measured ones by 13% in the median and were mostly too high, most of all in the magnets Fe and FeSn, at 1.7 and 2.6 times the measured."}, "notes": ["BoltzTraP2 interpolated the bands from 10440 irreducible k-points. The sums over the Fermi surface are at 300 K, without spin–orbit coupling. The plasma frequency is Drude's, unscreened. All electrons are taken to have one mean free path λ, which isn't calculated. Correlations that make electrons heavier are left out."], "caution": "Some of these results are doubtful; see the notes after them.", "values": {"plasma_frequency_eV": 3.45, "rms_fermi_velocity_1e5_m_per_s": 6.54, "resistivity_times_mean_free_path_1e-16_ohm_m2": 29.7, "lowest_plasma_frequency_eV": 2.15, "highest_plasma_frequency_eV": 5.14, "resistivity_times_mean_free_path_along_best_axis_1e-16_ohm_m2": 13.9, "resistivity_times_mean_free_path_along_worst_axis_1e-16_ohm_m2": 68.9}, "structure": {"cell": {"a": 9.871, "c": 6.683}, "sites": [["La", "6g", 0.3827, 0, 0.25], ["Y", "2b", 0, 0, 0], ["Bi", "4d", "1/3", "2/3", 0], ["Bi", "6g", 0.7312, 0, 0.25]], "relaxed_in": "r²SCAN+rVV10", "starting_structure": "a guess, made by putting other elements into another crystal's structure, and relaxing or resizing it with learned potentials"}, "ground_state": {"method": "r²SCAN+rVV10", "program": "dft", "energy_above_hull_meV_per_atom": 38, "magnetic_order": "none"}, "notes_on_the_results": {"notes": ["The plasma frequency is 2.15 eV in the ab plane and 5.14 along c, with a root mean square of 3.45. On their own k-mesh, these sums have 0.33 states per eV and atom at the Fermi level.", "The resistivity times λ is 68.9 × 10⁻¹⁶ Ω m² in the ab plane and 13.9 along c, with a harmonic mean of 29.7.", "These figures aren't quite converged: between the two densest k-meshes that were used, the lowest, the middle and the highest plasma frequency differ by 0.02, 0.02 and 0.40 eV, and their root mean square by 6%."]}, "run_times": {"this_property": ["r²SCAN+rVV10 single point with band energies, 25 runs (18 atoms, 96 k-points): from 16 s (bands at 20 k-points) to 3.7 min (bands at 1,305 k-points) on 16 vCPUs (AMD EPYC), summing to 49 min.", "BoltzTraP2, band interpolation and Boltzmann transport, 6 runs (18 atoms): from 4 s (6 bands, 20 irreducible k-points) to 28 s (8 bands, 1,400 irreducible k-points) on 4 vCPUs (AMD EPYC), summing to 56 s.", "BoltzTraP2, band interpolation and Boltzmann transport, 2 runs (18 atoms, 8 bands): 91 s (3,724 irreducible k-points) and 12 min (10,440 irreducible k-points) on 32 vCPUs (AMD EPYC).", "Together these used 20 vCPU-hours."]}}